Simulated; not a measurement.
{"series": "Adsorption of the compounds MCp2 on a free sheet of graphene", "what_changes": "the central atom M", "about": "These values are gathered from the members' own records, and the series may have further members that aren't given here. A pair of members is compared in the methods that have both. The methods disagree on it if two put it in opposite orders, each by more than any stated margin, and it's otherwise too close to tell if one is within that margin. Signs are counted likewise. A percentage is null where the mean size is within the margin. Agreement between methods doesn't show that they're right.", "quantities": [{"quantity": "adsorption energy, in eV", "methods_and_checks": ["Plane-wave PAW DFT, with one adsorbate in a periodic slab's cell. A learned potential proposed the poses, r²SCAN+rVV10 relaxed the best, and the other functionals took its lowest structure, which they relaxed again on metals and left as it was elsewhere, so another form may be lower in them. Each value is for the lowest structure found in which the adsorbate stays whole, counted from the clean slab and the free adsorbate, and is negative for binding. A member that reacted in every start, or in effect in its lowest structure, is missing. Reactions weren't searched for and no barrier was calculated, so a member with no remark on a lower product may be only metastable too. Members can also differ in their cell, as each one's coverage shows, and unlike surfaces in their slab's thickness and in how fully they're ended."], "members": [{"member": "MgCp2", "note": "0.8 per nm²; no bond to the surface; its class is unchecked against measurements", "r²SCAN+rVV10": -0.46, "rev-vdW-DF2": -0.44, "RPBE-D3": -0.47}, {"member": "CoCp2", "note": "0.8 per nm²; no bond to the surface; its class is unchecked against measurements", "r²SCAN+rVV10": -0.57, "rev-vdW-DF2": -0.62, "RPBE-D3": -0.63}, {"member": "RuCp2", "note": "0.8 per nm²; no bond to the surface; its class is unchecked against measurements", "r²SCAN+rVV10": -0.48, "rev-vdW-DF2": -0.45, "RPBE-D3": -0.49}], "agreement": {"margin": 0.05, "all methods": {"on_each_member's_sign": {"agree": 3, "disagree": 0}, "on_each_pair's_order": {"agree": 2, "disagree": 0, "too_close_to_tell": 1}}, "rev-vdW-DF2 against r²SCAN+rVV10": {"on_each_member's_sign": {"agree": 3, "disagree": 0}, "on_each_pair's_order": {"agree": 2, "disagree": 0, "too_close_to_tell": 1}, "mean_difference": 0.0, "mean_absolute_difference_as_percent_of_the_mean_size": 6.6, "mean_absolute_difference_in_changes_between_members_as_percent_of_their_mean_size": 72.7}, "RPBE-D3 against r²SCAN+rVV10": {"on_each_member's_sign": {"agree": 3, "disagree": 0}, "on_each_pair's_order": {"agree": 2, "disagree": 0, "too_close_to_tell": 1}, "mean_difference": -0.0267, "mean_absolute_difference_as_percent_of_the_mean_size": 5.3, "mean_absolute_difference_in_changes_between_members_as_percent_of_their_mean_size": 45.5}}}]}